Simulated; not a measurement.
{"series": "Adsorption of NHx on chlorinated α-Al₂O₃(0001), with 5.1 terminal Cl and 5.1 bridging OH per nm²", "what_changes": "the number of H", "about": "These values are gathered from the members' own records, and the series may have further members that aren't given here. A pair of members is compared in the methods that have both. The methods disagree on it if two put it in opposite orders, each by more than any stated margin, and it's otherwise too close to tell if one is within that margin. Signs are counted likewise. A percentage is null where the mean size is within the margin. Agreement between methods doesn't show that they're right.", "quantities": [{"quantity": "adsorption energy, in eV", "methods_and_checks": ["Plane-wave PAW DFT, with one adsorbate in a periodic slab's cell. A learned potential proposed the poses, r²SCAN+rVV10 relaxed the best, and the other functionals took its lowest structure, which they relaxed again on metals and left as it was elsewhere, so another form may be lower in them. Each value is for the lowest structure found in which the adsorbate stays whole, counted from the clean slab and the free adsorbate, and is negative for binding. A member that reacted in every start, or in effect in its lowest structure, is missing. Reactions weren't searched for and no barrier was calculated, so a member with no remark on a lower product may be only metastable too. Members can also differ in their cell, as each one's coverage shows, and unlike surfaces in their slab's thickness and in how fully they're ended."], "members": [{"member": "N", "note": "0.7 per nm²; hydrogen-bonded; the search also met a lower product of a reaction, at -1.89 eV in r²SCAN+rVV10; its class is unchecked against measurements", "r²SCAN+rVV10": -0.08, "rev-vdW-DF2": -0.11, "RPBE-D3": -0.04, "HSE06-D3": -0.02, "ωB97M-V": -0.04}, {"member": "NH2", "note": "0.7 per nm²; N bonded to the surface's Al at 2.06 Å, hydrogen-bonded, reaching below the outermost atoms; the search also met a lower product of a reaction, at -1.59 eV in r²SCAN+rVV10; its class is unchecked against measurements", "r²SCAN+rVV10": -1.3, "rev-vdW-DF2": -1.4, "RPBE-D3": -1.2, "HSE06-D3": -1.19, "ωB97M-V": -1.08}, {"member": "NH3", "note": "0.7 per nm²; N bonded to the surface's Al at 2.05 Å, hydrogen-bonded; the search also met a lower product of a reaction, at -1.72 eV in r²SCAN+rVV10; its class is unchecked against measurements", "r²SCAN+rVV10": -1.03, "rev-vdW-DF2": -0.93, "RPBE-D3": -0.88, "HSE06-D3": -0.99, "ωB97M-V": -0.98}], "agreement": {"margin": 0.05, "all methods": {"on_each_member's_sign": {"agree": 2, "disagree": 0, "too_close_to_tell": 1}, "on_each_pair's_order": {"agree": 3, "disagree": 0}}, "rev-vdW-DF2 against r²SCAN+rVV10": {"on_each_member's_sign": {"agree": 3, "disagree": 0}, "on_each_pair's_order": {"agree": 3, "disagree": 0}, "mean_difference": -0.01, "mean_absolute_difference_as_percent_of_the_mean_size": 9.5, "mean_absolute_difference_in_changes_between_members_as_percent_of_their_mean_size": 16.4}, "RPBE-D3 against r²SCAN+rVV10": {"on_each_member's_sign": {"agree": 2, "disagree": 0, "too_close_to_tell": 1}, "on_each_pair's_order": {"agree": 3, "disagree": 0}, "mean_difference": 0.0967, "mean_absolute_difference_as_percent_of_the_mean_size": 12.0, "mean_absolute_difference_in_changes_between_members_as_percent_of_their_mean_size": 9.0}, "HSE06-D3 against r²SCAN+rVV10": {"on_each_member's_sign": {"agree": 2, "disagree": 0, "too_close_to_tell": 1}, "on_each_pair's_order": {"agree": 3, "disagree": 0}, "mean_difference": 0.07, "mean_absolute_difference_as_percent_of_the_mean_size": 8.7, "mean_absolute_difference_in_changes_between_members_as_percent_of_their_mean_size": 5.7}, "ωB97M-V against r²SCAN+rVV10": {"on_each_member's_sign": {"agree": 2, "disagree": 0, "too_close_to_tell": 1}, "on_each_pair's_order": {"agree": 3, "disagree": 0}, "mean_difference": 0.103, "mean_absolute_difference_as_percent_of_the_mean_size": 12.9, "mean_absolute_difference_in_changes_between_members_as_percent_of_their_mean_size": 14.8}}}]}